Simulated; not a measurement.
{"formula": "Gd5As2O10I", "space_group": "C2/m", "property": "orbital make-up of the electronic states", "method": {"name": "r²SCAN, with Löwdin's projections of the states", "program": "our DFT code", "known_error": "In our tests on 61 crystals, our DFT code and VASP agreed within 0.05 eV on a centre and 1 point on a share nine times in ten, but another choice of orbitals often changes a share by 10 to 60% of itself, and typically moves a centre by 0.1 eV, or by 0.3 for an early metal's d and 0.7 for a metal's p."}, "notes": ["Our DFT code projects the states on free atoms' orbitals, made orthogonal by Löwdin's method, and our own script averages over energy, so counts and shares are approximate.", "A shell's centre is the mean energy of the middle 80% of its filled states, over all its element's atoms, and its marks are the means around their 10% and 90% points. Its count includes its share of the bonds, so a formally empty shell has one too.", "What a shell has below the lowest energy that is counted, as in the 2s bands of N, O and F, is left out, so its count can be short.", "r²SCAN puts Gd's filled 4f states about 3 eV too high, and its empty ones too low.", "Energies are from the valence-band top, and states are counted down to −12 eV, or −17 for As 4s. A shell may have gaps between its marks, so its centre is a mean and needn't be a level. Weight in a distant band can pull a mark far out, and the centre too.", "The shares of the highest filled and the lowest empty state are means over any states that are degenerate with them. Those within 0.3 eV can differ, since a flatter band nearby can outweigh that state.", "The rest of the states lies in shells that aren't named, such as most elements' outer s, or in no orbital, as between the atoms. Most metals' empty p shells aren't projected on, so their neighbours' counts and shares take in part of that weight.", "The d shell of Gd is wide enough to take in part of the neighbours' states, so its weight in the filled states can be too high.", "These states are calculated without spin–orbit coupling, which would split Gd 4f and I 5p.", "The remaining notes are on the crystal's structure and ground state.", "The gap in r²SCAN is typically 20 to 30% too narrow, by our tests.", "r²SCAN can choose the wrong magnetic order, or give one to a crystal that really has none."], "structure": {"cell": {"a": 12.246, "b": 5.639, "c": 9.038, "beta": 116.51}, "sites": [["Gd", "2a", 0, 0, 0], ["Gd", "4i", 0.256, 0, 0.8806], ["Gd", "4i", 0.4977, 0, 0.7126], ["As", "4i", 0.2204, 0, 0.3852], ["O", "4i", 0.365, 0, 0.3927], ["O", "8j", 0.1189, 0.2536, 0.9141], ["O", "8j", 0.1438, 0.236, 0.2399], ["I", "2c", 0, 0, 0.5]], "relaxed_in": "r²SCAN", "starting_structure": "a guess, made by putting other elements into another crystal's structure, and relaxing or resizing it with learned potentials"}, "values": {"filled_shells": {"Gd 5d": {"electrons_per_atom": 1.2, "centre_eV": -3.23, "lower_mark_eV": -5.2, "upper_mark_eV": -1.7}, "Gd 4f": {"electrons_per_atom": 7.1, "centre_eV": -3.32, "lower_mark_eV": -3.6, "upper_mark_eV": -2.7}, "As 4s": {"electrons_per_atom": 1.3, "centre_eV": -7.15, "lower_mark_eV": -9.7, "upper_mark_eV": -0.3}, "As 4p": {"electrons_per_atom": 1.8, "centre_eV": -4.28, "lower_mark_eV": -5.7, "upper_mark_eV": -0.6}, "O 2p": {"electrons_per_atom": 4.9, "centre_eV": -2.96, "lower_mark_eV": -5.4, "upper_mark_eV": -1.3}, "I 5p": {"electrons_per_atom": 5.3, "centre_eV": -1.88, "lower_mark_eV": -3.9, "upper_mark_eV": -0.3}}, "shares_within_0.3_eV_of_the_valence_band_top_percent": {"O 2p": 33, "I 5p": 29, "As 4s": 16, "As 4p": 14, "Gd 5d": 4, "Gd 4f": 1, "the rest": 3}, "shares_within_0.3_eV_of_the_conduction_band_bottom_percent": {"Gd 4f": 45, "Gd 5d": 21, "As 4p": 17, "O 2p": 8, "As 4s": 1, "the rest": 8}, "shares_of_the_highest_filled_state_percent": {"O 2p": 35, "I 5p": 29, "As 4s": 15, "As 4p": 13, "Gd 5d": 4, "Gd 4f": 1, "the rest": 3}, "shares_of_the_lowest_empty_state_percent": {"Gd 5d": 51, "Gd 4f": 29, "O 2p": 7, "As 4p": 6, "As 4s": 2, "the rest": 5}}, "ground_state": {"method": "r²SCAN", "program": "our DFT code", "energy_above_hull_meV_per_atom": 0, "magnetic_order": "antiferromagnetic"}, "run_times": {"this_property": ["Our DFT code, r²SCAN single point with density of states (36 atoms, 75 k-points, 605-point k-mesh for the density of states, spin-polarised): 14 min on 16 vCPUs (Intel Xeon)."]}}